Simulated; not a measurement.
{"material": "Pm-3m NbIr₃(110) on P6₃/mmc CuScO₂(11-20)", "family": "metals on semiconductors and insulators", "design": {"substrate": "CuScO2", "film": "NbIr3", "fit": 1}, "method": "One abrupt interface between two stoichiometric slabs in vacuum, at 0 K, with the film strained to the substrate. Indices are on the axes of each space group's standard setting. Each crystal was relaxed beforehand in r²SCAN+rVV10 in VASP. The learned potential PET-MAD ranked its faces and endings, and with D3 chose the arrangement, and but for magnetic metals and some other magnets set the film's thinning and inner displacements and each slab's far face, which DFT holds as they are. r²SCAN+rVV10 in our DFT code (PAW, 480 eV, dipole correction) relaxed up to 6 Å on each side of the interface, and the same atoms of each slab alone, for up to three pairs of endings. The values are those of the pair with the highest work of separation less the cost of its two cuts, which is the potential's less what the bare slabs gain in DFT. Band edges are those of the unstrained bulk crystals in HSE06, plus any spin–orbit shift from r²SCAN in VASP, lined up by the atoms' potentials in each slab's middle, and followed to the interface along any field there.", "check_against_measurements": {"summary": "The barriers were compared with published measurements on 249 pairs, whatever face was measured and with a pair's two barriers related by its measured gap, and were 0.45 eV off for electrons and 0.53 for holes (root mean square), with the largest misses on wide gaps. Their differences between two substrates under one metal beat predicting none, though for electrons only narrowly without the gaps of over 5 eV, but those between two metals on one substrate didn't: they were 0.44 eV off against 0.38, though 70% of those measured at 0.2 eV or more had the right sign. The works were compared with those of 62 pairs, mostly from liquid drops on ceramics or glass and then raised by 28% (the median by which the solid metals' calculated surface energies exceed their liquids' measured surface tensions), and were 0.76 J/m² too high on average, most of all on nitrides, SiC and diamond, and their differences were worse than predicting none (1.04 against 0.54 J/m²). The dipole is unchecked. Where two metals' barriers were calculated to differ by 0.65 eV or more, the measured difference was typically a third of that, so a ranking of metals is the calculation's, and may not hold in real contacts. The 25 electron barriers that were calculated at 0.6 eV or less, with 1.5 eV or more for holes, were 0.5 eV too low on average. About a fifth of the library was added after this comparison: most of its magnets, ordered alloys and semimetals, every crystal of over 24 atoms, and those with Pr, Nd or a noble gas. Eleven electron barriers with those metals, seven of them Cr's, were then 0.77 eV off, or 0.43 without Cr on BN, which was 2.2 eV too low. Three more were stopped unfinished.", "properties": {"electron barrier": {"bar": "missed, with an error in a change of substrate of 0.63 eV, against a bar of 0.40 and 1.31 for predicting no change", "least_change_taken_as_resolved": "0.65 eV"}, "hole barrier": {"bar": "missed, with an error in a change of substrate of 0.80 eV, against a bar of 0.40 and 1.71 for predicting no change", "least_change_taken_as_resolved": "0.8 eV"}}, "failed": {"a barrier's change between two metals on one substrate": "an error of 0.44 eV, against a bar of 0.40 and 0.38 for predicting no change", "work of separation": "an error in a change of 1.04 J/m², against a bar of 0.45 and 0.54 for predicting no change"}}, "known_limit": "Against measurements of liquid metals on crystals with a gap, this method's works of separation did worse than predicting no change. They are those of ideal, clean faces, and can be many times the measured ones, above all on diamond, SiC and nitrides.", "warnings": ["Nothing tests how far the two crystals would react in time, or whether this interface could be grown. Other faces, endings or oxygen contents can give very different values."], "caution": "Some of these results are doubtful; see the notes after them.", "substrate": {"formula": "CuScO2", "space_group": "P6_3/mmc", "lattice_lengths_A": [3.212, 3.212, 11.378], "face": "(11-20)", "cells_in_the_ending": 1, "outer_planes_before_relaxing": "Cu₂Sc₂O₄, Cu₂Sc₂O₄ at 1.6 Å", "on_the_relaxed_bare_face": "each element's outermost atom lies at a depth of 0.0 Å for O, 0.1 Å for Sc and 0.1 Å for Cu", "hse06_gap_eV": 3.65, "r2scan_rvv10_gap_without_spin_orbit_coupling_eV": 2.55, "spin_orbit_coupling_included": true, "bare_ionisation_energy_eV": 4.91, "bare_electron_affinity_eV": 1.26}, "film": {"formula": "NbIr3", "space_group": "Pm-3m", "lattice_lengths_A": [3.888, 3.888, 3.888], "face": "(110)", "cells_in_the_ending": 1, "outer_planes_before_relaxing": "NbIr, Ir₂ at 1.4 Å, NbIr at 2.7 Å", "on_the_relaxed_bare_face": "each element's outermost atom lies at a depth of 0.0 Å for Ir and 0.0 Å for Nb", "note": "The lattice lengths are the unstrained crystal's, and the bare levels the strained film's.", "bare_work_function_eV": 3.94}, "fit": "3 cells of NbIr₃(110) on 1 of CuScO₂(11-20), with [1-10] along [1-100], in 63.3 Å² and 156 atoms; the film is strained by +1.2% and −2.5% in the plane and +0.8% along its normal", "values": {"electron_barrier_eV": 1.75, "hole_barrier_eV": 1.91, "work_of_separation_J_per_m2": 2.24, "shortest_distance_across_A": 1.92, "interface_dipole_eV": 0.94}, "standard_errors": {}, "definitions": {"electron_barrier_eV": "The substrate's conduction edge less the Fermi level.", "hole_barrier_eV": "The Fermi level less the substrate's valence edge.", "work_of_separation_J_per_m2": "The energy to part the interface into two relaxed slabs, with the film still strained.", "shortest_distance_across_A": "The shortest distance between an atom of the substrate and one of the film.", "interface_dipole_eV": "How far joining raises the film's levels against the substrate's, from where a common vacuum level puts them."}, "search": ["the learned potential PET-MAD, with D3's dispersion, relaxed 32 placings of 2 pairs of endings, and has a work of separation of 2.48 J/m² for this one", "CuScO₂ ends, before relaxing and in one cell of its face, in Cu₂Sc₂O₄, Cu₂Sc₂O₄ at 1.6 Å", "NbIr₃ ends, before relaxing and in one cell of its face, in NbIr, Ir₂ at 1.4 Å, NbIr at 2.7 Å"], "other_endings": ["in the same DFT with NbIr₃ ending in Ir₂, NbIr at 1.4 Å, Ir₂ at 2.7 Å, which ranks 0.30 J/m² behind: electron barrier 1.89 eV, hole barrier 1.77 eV, dipole +1.45 eV and work of separation 1.95 J/m², with a bare work function of 4.59 eV for NbIr₃ and Ir–O nearest across (its joined cell's furthest atom, of Cu, moved 0.33 Å)"], "bonding": "shortest distance across 1.92 Å (Nb–O, the film's atom first); contacts within 1.17 times their covalent radii and 0.7 Å of both atoms' shortest: Nb–O 6.3 per nm² at 1.92–2.45 Å, Ir–Sc 6.3 per nm² at 2.43–3.30 Å, Ir–Cu 6.3 per nm² at 2.48–2.87 Å, Nb–Cu 1.6 per nm² at 2.65 Å", "structure": {"cell_A": [[5.564, 0.0, 0.0], [0.0, 11.378, 0.0], [0.0, 0.0, 44.8]], "symbols": "Cu Cu Sc Sc O O O O Cu Cu Sc Sc O O O O Cu Cu Sc Sc O O O O Cu Cu Sc Sc O O O O Cu Cu Sc Sc O O O O Cu Cu Sc Sc O O O O Cu Cu Sc Sc O O O O Cu Cu Sc Sc O O O O Cu Cu Sc Sc O O O O Cu Cu Sc Sc O O O O Cu Cu Sc Sc O O O O Cu Cu Sc Sc O O O O Ir Ir Nb Ir Ir Ir Nb Ir Ir Ir Nb Ir Ir Ir Nb Ir Ir Ir Nb Ir Ir Ir Nb Ir Ir Ir Nb Ir Ir Ir Nb Ir Ir Ir Nb Ir Ir Ir Nb Ir Ir Ir Nb Ir Ir Ir Nb Ir Ir Ir Nb Ir Ir Ir Nb Ir Ir Ir Nb Ir", "substrate_atoms": 96, "positions_from_the_learned_potential_A": [[1.07, 2.84, 6.68], [4.5, 8.53, 6.69], [2.78, 11.37, 6.66], [2.78, 5.68, 6.66], [1.07, 1.03, 6.54], [4.49, 10.33, 6.55], [4.49, 6.72, 6.55], [1.07, 4.65, 6.55], [3.66, 2.84, 8.15], [1.9, 8.53, 8.15], [5.56, 11.38, 7.98], [5.56, 5.69, 7.98], [3.71, 1.03, 8.09], [1.85, 10.35, 8.1], [1.85, 6.72, 8.1], [3.71, 4.66, 8.1], [0.94, 2.84, 9.66], [4.63, 8.53, 9.66], [2.78, 0.0, 9.73], [2.78, 5.69, 9.73], [0.93, 1.01, 9.68], [4.64, 10.36, 9.68], [4.63, 6.7, 9.68], [0.93, 4.67, 9.69], [3.71, 2.84, 11.28], [1.85, 8.53, 11.28], [5.56, 0.0, 11.28], [5.56, 5.69, 11.28], [3.71, 1.02, 11.28], [1.85, 10.36, 11.28], [1.85, 6.71, 11.28], [3.71, 4.67, 11.28], [0.93, 2.84, 12.88], [4.64, 8.53, 12.88], [2.78, 0.0, 12.88], [2.78, 5.69, 12.88], [0.93, 1.02, 12.88], [4.64, 10.36, 12.88], [4.64, 6.71, 12.88], [0.93, 4.67, 12.88], [3.71, 2.84, 14.49], [1.85, 8.53, 14.49], [5.56, 0.0, 14.49], [5.56, 5.69, 14.49], [3.71, 1.02, 14.49], [1.85, 10.36, 14.49], [1.85, 6.71, 14.49], [3.71, 4.67, 14.49], [0.93, 2.84, 16.1], [4.64, 8.53, 16.1], [2.78, 0.0, 16.1], [2.78, 5.69, 16.1], [0.93, 1.02, 16.1], [4.64, 10.36, 16.1], [4.64, 6.71, 16.1], [0.93, 4.67, 16.1], [3.71, 2.84, 17.7], [1.85, 8.53, 17.7], [5.56, 0.0, 17.7], [5.56, 5.69, 17.7], [3.71, 1.02, 17.7], [1.85, 10.36, 17.7], [1.85, 6.71, 17.7], [3.71, 4.67, 17.7], [0.92, 2.86, 19.28], [4.63, 8.52, 19.29], [2.79, 0.01, 19.26], [2.77, 5.67, 19.32], [0.94, 1.03, 19.27], [4.64, 10.35, 19.28], [4.62, 6.7, 19.34], [0.9, 4.68, 19.35], [3.75, 2.86, 20.98], [1.83, 8.52, 20.83], [0.03, 11.35, 20.81], [5.53, 5.72, 20.96], [3.76, 1.03, 20.87], [1.87, 10.34, 20.84], [1.83, 6.71, 20.93], [3.68, 4.69, 20.98], [0.88, 2.9, 22.59], [4.75, 8.5, 22.72], [2.82, 11.33, 22.4], [2.72, 5.78, 22.58], [1.01, 1.1, 22.34], [4.72, 10.34, 22.46], [4.62, 6.66, 22.67], [0.9, 4.73, 22.62], [4.0, 2.72, 23.75], [0.92, 8.94, 24.7], [0.01, 0.22, 23.86], [5.39, 5.44, 24.25], [3.64, 0.92, 24.02], [1.9, 10.45, 24.0], [2.02, 7.03, 24.09], [3.44, 4.49, 24.12], [1.28, 1.5, 38.26], [4.04, 1.5, 38.25], [2.66, 10.99, 37.08], [5.44, 10.98, 36.96], [4.04, 1.5, 35.6], [1.27, 1.5, 35.6], [5.44, 10.99, 34.26], [2.65, 10.99, 34.22], [1.26, 1.5, 32.86], [4.04, 1.5, 32.86], [2.65, 10.98, 31.47], [5.44, 10.99, 31.47], [4.04, 1.52, 30.09], [1.27, 1.52, 30.08], [5.43, 10.99, 28.81], [2.65, 11.0, 28.71], [1.38, 1.46, 27.23], [4.07, 1.52, 27.33], [2.78, 11.07, 25.76], [5.45, 10.92, 26.22], [1.28, 5.3, 38.26], [4.04, 5.29, 38.25], [2.66, 3.4, 37.08], [5.44, 3.4, 36.96], [4.04, 5.3, 35.6], [1.27, 5.29, 35.6], [5.44, 3.4, 34.26], [2.65, 3.4, 34.22], [1.26, 5.3, 32.86], [4.04, 5.3, 32.86], [2.65, 3.4, 31.47], [5.44, 3.4, 31.47], [4.05, 5.28, 30.08], [1.26, 5.29, 30.08], [5.46, 3.39, 28.68], [2.66, 3.41, 28.68], [1.28, 5.31, 27.2], [4.07, 5.26, 27.3], [2.75, 3.5, 25.92], [0.01, 3.3, 26.0], [1.28, 9.09, 38.26], [4.04, 9.09, 38.25], [2.66, 7.19, 37.08], [5.44, 7.19, 36.96], [4.04, 9.09, 35.6], [1.27, 9.09, 35.6], [5.44, 7.19, 34.26], [2.65, 7.19, 34.22], [1.26, 9.09, 32.86], [4.04, 9.09, 32.86], [2.65, 7.19, 31.47], [5.44, 7.19, 31.47], [4.04, 9.08, 30.09], [1.27, 9.08, 30.09], [5.44, 7.2, 28.73], [2.66, 7.16, 28.73], [1.29, 9.06, 27.35], [3.93, 9.12, 27.34], [2.64, 7.19, 25.9], [5.28, 7.28, 26.12]], "relaxed_positions_A": [[1.07, 2.84, 6.68], [4.5, 8.53, 6.69], [2.78, 11.37, 6.66], [2.78, 5.68, 6.66], [1.07, 1.03, 6.54], [4.49, 10.33, 6.55], [4.49, 6.72, 6.55], [1.07, 4.65, 6.55], [3.66, 2.84, 8.15], [1.9, 8.53, 8.15], [5.56, 11.38, 7.98], [5.56, 5.69, 7.98], [3.71, 1.03, 8.09], [1.85, 10.35, 8.1], [1.85, 6.72, 8.1], [3.71, 4.66, 8.1], [0.94, 2.84, 9.66], [4.63, 8.53, 9.66], [2.78, 0.0, 9.73], [2.78, 5.69, 9.73], [0.93, 1.01, 9.68], [4.64, 10.36, 9.68], [4.63, 6.7, 9.68], [0.93, 4.67, 9.69], [3.71, 2.84, 11.28], [1.85, 8.53, 11.28], [5.56, 0.0, 11.28], [5.56, 5.69, 11.28], [3.71, 1.02, 11.28], [1.85, 10.36, 11.28], [1.85, 6.71, 11.28], [3.71, 4.67, 11.28], [0.93, 2.84, 12.88], [4.64, 8.53, 12.88], [2.78, 0.0, 12.88], [2.78, 5.69, 12.88], [0.93, 1.02, 12.88], [4.64, 10.36, 12.88], [4.64, 6.71, 12.88], [0.93, 4.67, 12.88], [3.71, 2.84, 14.49], [1.85, 8.53, 14.49], [5.56, 0.0, 14.49], [5.56, 5.69, 14.49], [3.71, 1.02, 14.49], [1.85, 10.36, 14.49], [1.85, 6.71, 14.49], [3.71, 4.67, 14.49], [0.93, 2.84, 16.1], [4.64, 8.53, 16.1], [2.78, 0.0, 16.1], [2.78, 5.69, 16.1], [0.93, 1.02, 16.1], [4.64, 10.36, 16.1], [4.64, 6.71, 16.1], [0.93, 4.67, 16.1], [3.71, 2.84, 17.7], [1.85, 8.53, 17.7], [5.56, 0.0, 17.7], [5.56, 5.69, 17.7], [3.71, 1.02, 17.7], [1.85, 10.36, 17.7], [1.85, 6.71, 17.7], [3.71, 4.67, 17.7], [0.92, 2.86, 19.28], [4.63, 8.52, 19.28], [2.79, 0.02, 19.27], [2.77, 5.67, 19.33], [0.94, 1.04, 19.26], [4.64, 10.34, 19.27], [4.62, 6.7, 19.33], [0.9, 4.68, 19.34], [3.73, 2.86, 20.96], [1.82, 8.52, 20.79], [0.03, 11.36, 20.82], [5.52, 5.71, 20.98], [3.76, 1.03, 20.86], [1.87, 10.33, 20.83], [1.82, 6.71, 20.92], [3.68, 4.69, 20.98], [0.91, 2.9, 22.54], [4.78, 8.5, 22.67], [2.83, 11.3, 22.42], [2.72, 5.82, 22.6], [1.02, 1.09, 22.34], [4.74, 10.33, 22.45], [4.64, 6.67, 22.65], [0.9, 4.73, 22.61], [3.94, 2.75, 23.71], [0.88, 8.95, 24.73], [0.02, 0.22, 23.89], [5.37, 5.41, 24.28], [3.69, 0.95, 23.96], [1.94, 10.44, 24.04], [2.08, 7.1, 24.08], [3.42, 4.49, 24.08], [1.27, 1.49, 38.29], [4.03, 1.49, 38.29], [2.64, 10.98, 37.12], [5.43, 10.97, 36.99], [4.03, 1.49, 35.63], [1.26, 1.49, 35.63], [5.42, 10.98, 34.29], [2.64, 10.98, 34.25], [1.25, 1.49, 32.89], [4.03, 1.49, 32.89], [2.64, 10.97, 31.5], [5.42, 10.98, 31.5], [4.03, 1.51, 30.12], [1.26, 1.5, 30.12], [5.42, 10.99, 28.81], [2.64, 10.99, 28.75], [1.34, 1.45, 27.25], [4.05, 1.51, 27.34], [2.74, 11.04, 25.82], [5.42, 10.92, 26.22], [1.27, 5.29, 38.29], [4.03, 5.28, 38.29], [2.64, 3.39, 37.12], [5.43, 3.39, 36.99], [4.03, 5.29, 35.63], [1.26, 5.28, 35.63], [5.42, 3.39, 34.29], [2.64, 3.39, 34.25], [1.25, 5.29, 32.89], [4.03, 5.29, 32.89], [2.64, 3.39, 31.5], [5.42, 3.39, 31.5], [4.03, 5.27, 30.12], [1.25, 5.28, 30.12], [5.45, 3.39, 28.72], [2.63, 3.39, 28.71], [1.26, 5.3, 27.24], [4.05, 5.26, 27.33], [2.71, 3.52, 25.93], [-0.05, 3.31, 26.04], [1.27, 9.08, 38.29], [4.03, 9.08, 38.29], [2.64, 7.18, 37.12], [5.43, 7.18, 36.99], [4.03, 9.08, 35.63], [1.26, 9.08, 35.63], [5.42, 7.18, 34.29], [2.64, 7.18, 34.25], [1.25, 9.08, 32.89], [4.03, 9.08, 32.89], [2.64, 7.18, 31.5], [5.42, 7.18, 31.5], [4.03, 9.08, 30.13], [1.25, 9.07, 30.13], [5.43, 7.19, 28.76], [2.65, 7.16, 28.77], [1.27, 9.05, 27.37], [3.93, 9.1, 27.34], [2.62, 7.17, 25.92], [5.3, 7.25, 26.14]], "largest_force_eV_per_A": 0.032}, "notes_on_the_results": {"warnings": ["The joined cell has rearranged, moving an atom of Cu in CuScO₂ by 1.2 Å, and another search could end elsewhere."]}, "run_times": ["structure search with the learned potential PET-MAD and D3 (156 atoms): 406 s on 16 vCPUs (AMD EPYC).", "r²SCAN+rVV10 potentials and edges of a bulk crystal in our DFT code (8 atoms): 4 s on 16 vCPUs (AMD EPYC).", "HSE06 band edges of a bulk crystal in our DFT code (8 atoms): 6 s on 16 vCPUs (AMD EPYC).", "r²SCAN+rVV10 relaxation of a slab in our DFT code, 5 runs (60 to 156 atoms): 88 to 1,043 s each on 16 vCPUs (AMD EPYC).", "r²SCAN+rVV10 single point of a slab in our DFT code, 2 runs (156 atoms): 296 to 542 s each on 60 vCPUs (AMD EPYC, Intel Xeon).", "r²SCAN+rVV10 single point of a slab in our DFT code, 3 runs (60 to 96 atoms): 95 to 142 s each on 16 vCPUs (AMD EPYC)."]}